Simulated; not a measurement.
{"property": "cleavage", "host": "KTaO3", "host_structure": "cubic perovskite", "plane": "(1 0 0)", "series": ["The cleavage of cubic perovskite KTaO3", "The cleavage of cubic perovskite crystals on (1 0 0)"], "definition": "The work of separation is the energy to part the crystal at a cut, per unit area, and so is the sum of the two new faces' energies. The rigid one moves the two sides apart with no atom relaxed, and the traction is its slope with the opening. The cut is the one with the lowest relaxed work that was found in the plane's own cell, and the lowest work also counts any wider cell that was searched. Griffith's toughness is the stress intensity at which a sharp mode-I crack on this plane releases the lowest work, by anisotropic elasticity in plane strain. It is given as a range over the directions of the crack's front. It leaves out lattice trapping and plastic flow, so a ductile metal's real toughness is far higher. The z axis is the plane's normal, so a slab's upper face is (1 0 0).", "method": "r²SCAN in VASP 6.6.1 (a patched build), on 20 atoms that are 16.0 Å thick, in a cell of 3.99 × 3.99 Å, with about 12.5 Å of vacuum once they're apart. The learned potential PET-MAD ranked 4 cuts of the plane's own cell, and searched the lowest for other forms, in 64 relaxations from shakes and bursts of heat. It searched 2 doubled cells and the 2×2 one likewise, for reconstructions and stepped cuts, in 4498 more. r²SCAN then relaxed the starts that are listed, and every value and structure here is DFT's. No atom was added or removed, and a reconstruction of a longer period would be missed. Forms in which N or O pairs as in a molecule were left out, where there was any other. Proposed forms in which a layer peels off were left out, since in a metastable crystal they begin another phase. So were clean faces on which the search's heat or hard shakes had put an atom on another element's site, or sunk one metal below another, which takes diffusion. The slab's middle, with 5 of its atoms, was held as in the crystal. The rest was relaxed on 16 k-points, and the energy is on 32 k-points, with Gaussian smearing of 0.07 eV and, where its faces differ, a dipole correction. A relaxation had that only if the slab has a gap and its two vacuum levels differ by over 1 eV. The closed cell has the same points in the plane, and its cut was opened by lengthening its third vector. All values are from plane waves to 600 eV and the PAW datasets K_sv_GW, Ta_sv_GW and O_GW_new. Stresses were corrected for the basis's Pulay stress. Moments, parallel on each face, were tried on the atoms that lose bonds, in the rigid cut and in any low slab with a gap under 0.6 eV. A magnetic state is given if it's over 4 meV lower, so where moments are just setting in, a traction can be too high by a few per cent of the peak. PBEsol and r²SCAN+rVV10 repeated the key energies, and the traction at r²SCAN's peak, as single points on its structures, strained to their own lattices, but for r²SCAN+rVV10, which is on r²SCAN's. HSE06 repeated the relaxed work on the unstrained structures and 16 k-points, with r²SCAN's change to the finer mesh added. The other functionals had the starting moments of r²SCAN's magnetic states, and tried no others. Bader's charges are from critic2. Neighbours are listed out to 2.43 Å, or to 1.22 times the nearest one's distance if that is more, and gaps are those on the k-mesh. There is no spin–orbit coupling, zero-point motion or temperature.", "known_errors": "On the cases calculated so far, the main method missed its check against published measurements, most of them taken from abstracts or at second hand: Griffith's toughness was off by 31% (0.18 MPa√m) at the median of 37 measured planes of brittle crystals, and too low in 25, and the order was right in 92% of the pairs whose measurements differ by over 30%. The plane of lowest toughness was one that is seen to cleave most readily in 36 of 47 crystals. In a sample of planes, a finer k-mesh or a thicker slab moved the work by under 1%, but by 3% where a face reconstructs deeply. Single points in a second code, our DFT code, on the same structures gave most works within 2%, and all within about 4%. With dispersion a slab still attracts its images: twice the vacuum raised such functionals' works by up to 0.013 J/m², which is 3% of a layered crystal's. A harder search of the wider cells was then added wherever a wider form competes, except in metallic elements, but such a plane may have a still lower one. The traction is that of the cut of the lowest rigid work, and on the learned potential another cut's peak is over 10% lower in 4% of planes.", "doubts": ["Some of these results are doubtful; see the notes after them."], "rigid_work_of_separation_J_per_m2": {"r2SCAN": 3.96, "PBEsol": 3.64, "r2SCAN+rVV10": 4.34}, "relaxed_work_of_separation_J_per_m2": {"r2SCAN": 2.51, "PBEsol": 2.31, "r2SCAN+rVV10": 2.92, "HSE06": 2.31}, "relaxed_work_of_separation_in_a_wider_cell_J_per_m2": {"r2SCAN": 2.41, "PBEsol": 2.25, "r2SCAN+rVV10": 2.86, "HSE06": 2.1}, "agreement_on_the_lowest_work": "The methods span 0.76 J/m², or 32% of their mean size.", "peak_traction_GPa": {"r2SCAN": 28.4, "PBEsol": 27.1, "r2SCAN+rVV10": 29.8}, "agreement_on_the_traction": "The methods span 2.7 GPa, or 9% of their mean size.", "opening_at_the_peak_r2SCAN_ang": 0.45, "Griffith_toughness_r2SCAN_MPa_sqrt_m": [0.94, 0.95], "stiffness_along_the_normal_r2SCAN_GPa": 467, "cut": {"bonds_broken_in_the_cell": "1 Ta–O of 2.00 Å, 4 K–O of 2.82 Å", "outermost_atoms": "1 K + 1 O on the upper face and 1 Ta + 2 O on the lower", "gap_between_its_atomic_planes_ang": 2.0, "bonds_broken_per_nm2": 31.4, "rigid_work_per_broken_bond_r2SCAN_eV": 0.79}, "perfect_crystal_r2SCAN": {"space_group": "Pm-3m (221)", "conventional_cell_to_which_the_indices_refer": {"a_ang": 3.99}, "gap_eV": 2.62, "atoms": [{"element": "Ta", "neighbours_ang": "6 O at 1.995", "bader_charge_e": 2.99}, {"element": "O", "neighbours_ang": "2 Ta at 1.995", "bader_charge_e": -1.27}, {"element": "K", "neighbours_ang": "12 O at 2.822", "bader_charge_e": 0.83}]}, "rigid_opening_r2SCAN": {"columns": ["opening_ang", "energy_J_per_m2", "traction_GPa", "gap_eV", "largest_moment_muB"], "rows": ["0 | 0.0 | -0.04 | 2.61 | –", "0.15 | 0.16 | 19.0 | 2.2 | –", "0.3 | 0.511 | 26.6 | 1.77 | –", "0.45 | 0.928 | 28.4 | 1.36 | –", "0.6 | 1.349 | 27.4 | 0.99 | –", "0.8 | 1.866 | 24.2 | 0.54 | –", "1.05 | 2.412 | 19.4 | 0.12 | –", "1.4 | 2.969 | 12.7 | 0.0 | –", "1.9 | 3.419 | 6.08 | 0.0 | 0.14", "2.6 | 3.684 | 2.24 | 0.0 | 0.2", "3.6 | 3.807 | 0.64 | 0.0 | 0.22", "apart | 3.964 | – | 0.0 | 0.31"]}, "starts_on_the_coarser_mesh_r2SCAN": [{"start": "the rigid cut", "work_J_per_m2": 2.51, "ended": "as the one given"}, {"start": "a shake of the best", "work_J_per_m2": 2.51}, {"start": "the potential's lowest", "cells": 2, "cut": "another, which is stepped", "work_J_per_m2": 2.41, "ended": "as the one given"}, {"start": "the potential's lowest", "cells": 2, "work_J_per_m2": 2.46}, {"start": "a shake of the best", "cells": 2, "cut": "another, which is stepped", "work_J_per_m2": 2.41}], "relaxed_slab_r2SCAN": {"slab_gap_eV": 0.0, "work_function_eV": {"upper_face": 4.59, "lower_face": 3.27}, "outermost_atoms_of_the_upper_face": [{"element": "K", "depth_ang": 0.0, "moved_outwards_ang": 0.16, "moved_sideways_ang": 0.0, "neighbours_ang": "4 O at 2.827, 4 O at 2.953", "bader_charge_e": 0.86}, {"element": "O", "depth_ang": 0.17, "moved_outwards_ang": -0.01, "moved_sideways_ang": 0.0, "neighbours_ang": "1 Ta at 1.831", "bader_charge_e": -1.22}, {"element": "Ta", "depth_ang": 2.0, "moved_outwards_ang": 0.15, "moved_sideways_ang": 0.0, "neighbours_ang": "1 O at 1.831, 4 O at 2.003, 1 O at 2.269", "bader_charge_e": 2.92}, {"element": "O", "depth_ang": 2.18, "moved_outwards_ang": -0.02, "moved_sideways_ang": 0.0, "neighbours_ang": "2 Ta at 2.003", "bader_charge_e": -1.27}], "outermost_atoms_of_the_lower_face": [{"element": "O", "depth_ang": 0.0, "moved_outwards_ang": 0.21, "moved_sideways_ang": 0.0, "neighbours_ang": "2 Ta at 2.012", "bader_charge_e": -1.25}, {"element": "Ta", "depth_ang": 0.26, "moved_outwards_ang": -0.05, "moved_sideways_ang": 0.0, "neighbours_ang": "1 O at 1.817, 4 O at 2.012", "bader_charge_e": 2.87}, {"element": "O", "depth_ang": 2.07, "moved_outwards_ang": 0.13, "moved_sideways_ang": 0.0, "neighbours_ang": "1 Ta at 1.817, 1 Ta at 2.264", "bader_charge_e": -1.19}, {"element": "K", "depth_ang": 2.2, "moved_outwards_ang": 0.01, "moved_sideways_ang": 0.0, "neighbours_ang": "4 O at 2.783, 4 O at 2.824, 4 O at 2.968", "bader_charge_e": 0.84}], "structure": {"cell_ang": [[3.99, 0.0, 0.0], [0.0, 3.99, 0.0], [0.0, 0.0, 26.5]], "atoms_ang": ["Ta -1.995 -1.995 6.292", "O -1.995 0.000 6.036", "O 0.000 -1.995 6.036", "K 0.000 0.000 8.232", "O -1.995 -1.995 8.109", "Ta -1.995 -1.995 10.373", "O -1.995 0.000 10.173", "O 0.000 -1.995 10.173", "K 0.000 0.000 12.236", "O -1.995 -1.995 12.236", "Ta -1.995 -1.995 14.231", "O -1.995 0.000 14.231", "O 0.000 -1.995 14.231", "K 0.000 0.000 16.282", "O -1.995 -1.995 16.104", "Ta -1.995 -1.995 18.373", "O -1.995 0.000 18.197", "O 0.000 -1.995 18.197", "K 0.000 0.000 20.374", "O -1.995 -1.995 20.204"]}}, "slab_in_the_wider_cell_r2SCAN": {"cell": "5.64 × 5.64 Å", "sort": "a stepped cut, which shares the atoms otherwise between the sides", "slab_gap_eV": 2.56, "ionisation_energy_of_the_highest_filled_level_which_may_be_a_surface_state_eV": 4.65, "outermost_atoms_of_either_face": [{"element": "K", "depth_ang": 0.0, "neighbours_ang": "6 O at 2.824, 2 Ta at 3.399", "bader_charge_e": 0.88}, {"element": "O", "depth_ang": 0.11, "neighbours_ang": "1 Ta at 1.785", "bader_charge_e": -1.12}, {"element": "Ta", "depth_ang": 1.89, "neighbours_ang": "1 O at 1.785, 4 O at 2.052, 1 O at 2.298", "bader_charge_e": 2.91}, {"element": "O", "depth_ang": 2.02, "neighbours_ang": "1 Ta at 1.963, 1 Ta at 2.052", "bader_charge_e": -1.27}, {"element": "Ta", "depth_ang": 2.31, "neighbours_ang": "1 O at 1.844, 4 O at 1.963", "bader_charge_e": 2.85}], "structure": {"cell_ang": [[3.99, -3.99, 0.0], [3.99, 3.99, 0.0], [0.0, 0.0, 28.5]], "atoms_ang": ["K 0.000 0.000 6.073", "O -1.995 -1.995 6.183", "K 3.991 0.000 10.185", "O 1.996 -1.995 10.223", "Ta -1.995 -1.995 7.968", "O -1.972 0.053 8.093", "O 0.054 -1.972 8.093", "Ta 1.996 -1.995 8.378", "O 1.972 -0.053 8.093", "O 3.938 -2.018 8.093", "K 0.000 0.000 10.208", "O -1.995 -1.995 10.266", "K 3.991 0.000 14.231", "O 1.996 -1.995 14.231", "Ta -1.995 -1.995 12.236", "O -1.995 0.000 12.236", "O 0.000 -1.995 12.236", "Ta 1.996 -1.995 12.236", "O 1.996 0.000 12.236", "O 3.991 -1.995 12.236", "K 0.000 0.000 14.231", "O -1.995 -1.995 14.231", "K 3.991 0.000 18.254", "O 1.996 -1.995 18.196", "Ta -1.995 -1.995 16.226", "O -1.995 0.000 16.226", "O 0.000 -1.995 16.226", "Ta 1.996 -1.995 16.226", "O 1.996 0.000 16.226", "O 3.991 -1.995 16.226", "K 0.000 0.000 18.277", "O -1.995 -1.995 18.239", "K 3.991 0.000 22.389", "O 1.996 -1.995 22.279", "Ta -1.995 -1.995 20.083", "O -2.018 -0.053 20.369", "O -0.053 -2.018 20.369", "Ta 1.996 -1.995 20.494", "O 2.019 0.053 20.369", "O 4.044 -1.972 20.369"]}}, "notes_on_the_results": {"doubts": ["The narrow slab's relaxation reaches its held middle, whose bonds changed by up to 6.6% and whose forces reach 5.8 eV/Å. So a thicker slab may give a lower work.", "The narrow slab relaxed without the dipole correction, though its faces' levels differ by 1.3 eV. With it its ions would move a little, and those levels with them.", "The cut's two faces differ, and charge or a field can pass between them through so thin a slab. The work may then depend on its thickness. The rigid cut has no gap, as is usual for a polar cut, whose work may be much lower with a stepped cut in a larger cell than was searched.", "The wider slab's relaxation reaches its held middle, whose bonds changed by up to 1.3% and whose forces reach 2.2 eV/Å. So a thicker slab may give a lower work."]}, "run_times": ["r²SCAN relaxation of the crystal, in VASP (5 atoms): 130 s on 16 vCPUs (Intel Xeon).", "a search of cuts and their faces on the learned potential PET-MAD (20 atoms): 210 s on 16 vCPUs (AMD EPYC).", "r²SCAN relaxation of a slab, in VASP (20 atoms): 2,157 s on 16 vCPUs (AMD EPYC).", "r²SCAN trial of moments, in VASP (20 atoms): 525 s on 16 vCPUs (Intel Xeon).", "r²SCAN relaxation of a slab, from a shake, in VASP (20 atoms): 1,620 s on 16 vCPUs (Intel Xeon).", "r²SCAN single point of the closed cell, in VASP, 2 runs (20 atoms): 64 to 77 s each on 16 vCPUs (AMD EPYC).", "r²SCAN single point of a slab, in VASP, 3 runs (20 atoms): 295 to 1,552 s each on 16 vCPUs (AMD EPYC).", "r²SCAN single point of a partly opened cut, in VASP, 10 runs (20 atoms): 86 to 742 s each on 16 vCPUs (AMD EPYC, Intel Xeon).", "PBEsol relaxation of the crystal, in VASP (5 atoms): 24 s on 16 vCPUs (AMD EPYC).", "PBEsol single point of the closed cell, in VASP (20 atoms): 40 s on 16 vCPUs (Intel Xeon).", "PBEsol single point of a slab, in VASP, 3 runs (20 atoms): 379 to 1,643 s each on 16 vCPUs (AMD EPYC, Intel Xeon).", "PBEsol single point of a partly opened cut, in VASP (20 atoms): 99 s on 16 vCPUs (AMD EPYC).", "r²SCAN+rVV10 single point of the closed cell, in VASP (20 atoms): 109 s on 16 vCPUs (AMD EPYC).", "r²SCAN+rVV10 single point of a slab, in VASP, 3 runs (20 atoms): 409 to 2,462 s each on 16 vCPUs (AMD EPYC).", "r²SCAN+rVV10 single point of a partly opened cut, in VASP (20 atoms): 163 s on 16 vCPUs (AMD EPYC).", "HSE06 single point of the closed cell, in VASP (20 atoms): 1,146 s on 32 vCPUs (AMD EPYC).", "HSE06 single point of a slab, in VASP, 3 runs (20 to 40 atoms): 3,479 to 7,607 s each on 32 vCPUs (AMD EPYC, Intel Xeon).", "a search of faces in a wider cell on the learned potential PET-MAD, 6 runs (40 to 80 atoms): 1,714 to 10,175 s each on 16 vCPUs (AMD EPYC, Intel Xeon).", "r²SCAN relaxation of a slab, in VASP, 2 runs (40 atoms): 870 to 1,151 s each on 32 vCPUs (AMD EPYC).", "r²SCAN relaxation of a slab, from a shake, in VASP, 2 runs (40 atoms): 3,524 to 5,168 s each on 32 vCPUs (AMD EPYC).", "r²SCAN trial of moments, in VASP, 2 runs (40 atoms): 953 to 1,203 s each on 32 vCPUs (AMD EPYC).", "r²SCAN single point of a slab, in VASP, 4 runs (40 atoms): 409 to 3,866 s each on 32 vCPUs (AMD EPYC, Intel Xeon).", "PBEsol single point of a slab, in VASP, 2 runs (40 atoms): 445 to 1,168 s each on 32 vCPUs (AMD EPYC).", "r²SCAN+rVV10 single point of a slab, in VASP, 2 runs (40 atoms): 521 to 1,387 s each on 32 vCPUs (AMD EPYC).", "r²SCAN phonons and stiffness of the unstrained crystal, in VASP (20 atoms): 231 s on 32 vCPUs (AMD EPYC)."]}